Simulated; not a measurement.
{"formula": "Hf3Ag", "space_group": "Pm-3n", "property": "plasma frequency and Fermi velocity", "method": {"name": "r²SCAN", "program": "The DFT code and BoltzTraP2 26.3.1", "known_error": "In our tests on 28 metals, its plasma frequencies missed the measured ones by 13% in the median and were mostly too high, most of all in the magnets Fe and FeSn, at 1.7 and 2.6 times the measured."}, "notes": ["BoltzTraP2 interpolated the bands from 60 irreducible k-points. The sums over the Fermi surface are at 300 K, without spin–orbit coupling. The plasma frequency is Drude's, unscreened. All electrons are taken to have one mean free path λ, which isn't calculated. Correlations that make electrons heavier are left out."], "structure": {"cell": {"a": 5.477}, "sites": [["Hf", "6c", 0.25, 0, 0.5], ["Ag", "2a", 0, 0, 0]], "relaxed_in": "r²SCAN", "starting_structure": "a guess, made by putting other elements into a known structure and scaling its cell"}, "values": {"plasma_frequency_eV": 4.06, "rms_fermi_velocity_1e5_m_per_s": 3.74, "resistivity_times_mean_free_path_1e-16_ohm_m2": 12.1}, "ground_state": {"method": "r²SCAN", "program": "dft", "energy_above_hull_meV_per_atom": 151, "magnetic_order": "none"}, "notes_on_the_results": {"notes": ["On their own k-mesh, these sums have 0.93 states per eV and atom at the Fermi level."]}, "run_times": {"this_property": ["r²SCAN single point with band energies, 2 runs (8 atoms, 7×7×7 k-mesh): 6 s (bands at 28 k-points) and 9 s (bands at 60 k-points) on 4 vCPUs (AMD EPYC).", "r²SCAN single point with band energies (8 atoms, 7×7×7 k-mesh, bands at 320 k-points): 13 s on 16 vCPUs (Intel Xeon).", "BoltzTraP2, band interpolation and Boltzmann transport, 2 runs (8 atoms, 7 bands): 3 s (28 irreducible k-points) and 5 s (60 irreducible k-points) on 4 vCPUs (Intel Xeon).", "Together these used 5.0 vCPU-minutes."]}}